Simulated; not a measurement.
{"formula": "AuRhTe4", "space_group": "P2/m", "property": "Bader charges", "method": {"name": "r²SCAN+rVV10, with Bader's analysis of the density", "program": "our DFT code", "known_error": "In our tests on over 100 crystals, our DFT code's and VASP's mean charges of an element differed by 0.01 e in the median, and by about 0.3 e at most, in perchlorates, where our DFT code's match a calculation with all the electrons."}, "notes": ["Sites are numbered by element in the order of the structure's list, and are given only where an element's atoms differ by 0.05 e or more.", "A Bader charge is not an oxidation state: in a salt it's usually smaller, and in an alloy it also counts how the atoms share the space.", "Our own script averages the atoms' charges, and gives any maximum of the density on a bond between two like atoms of a non-metal or metalloid to those atoms.", "Electrons between the atoms, as in an electride, count as an atom's unless the density has a maximum there.", "The values leave out spin–orbit coupling."], "caution": "The crystal's structure or ground state is in some doubt; see the notes after the results.", "values": {"mean_charges_e": {"Au": -0.27, "Rh": -0.16, "Te": 0.11}, "charges_of_unlike_sites_e": {"Te1": 0.08, "Te2": 0.14}, "mean_basin_volumes_Å3": {"Au": 23.9, "Rh": 17.9, "Te": 29.0}}, "structure": {"cell": {"a": 5.271, "b": 4.034, "c": 7.429, "beta": 89.43}, "sites": [["Au", "1a", 0, 0, 0], ["Rh", "1f", 0, 0.5, 0.5], ["Te", "2m", 0.2855, 0, 0.6191], ["Te", "2n", 0.2277, 0.5, 0.1796]], "relaxed_in": "r²SCAN+rVV10", "starting_structure": "a guess, made by putting other elements into another crystal's structure, and relaxing or resizing it with learned potentials"}, "ground_state": {"method": "r²SCAN+rVV10", "program": "our DFT code", "energy_above_hull_meV_per_atom": 0, "magnetic_order": "none"}, "notes_on_the_results": {"notes": ["The remaining notes are on the crystal's structure and ground state.", "Learned potentials relaxed some other structures of this formula and put them higher, and DFT didn't calculate them, so one may still be lower."]}, "run_times": {"this_property": ["Our DFT code, r²SCAN+rVV10 single point with Bader charges (6 atoms, 540 k-points): 13 s on 16 vCPUs (AMD EPYC)."]}}